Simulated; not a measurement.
{"formula": "Sr3HgPtO6", "space_group": "R-3c", "property": "Bader charges", "method": {"name": "r²SCAN, with Bader's analysis of the density", "program": "our DFT code", "known_error": "In our tests on over 100 crystals, our DFT code's and VASP's mean charges of an element differed by 0.01 e in the median, and by about 0.3 e at most, in perchlorates, where our DFT code's match a calculation with all the electrons."}, "notes": ["A Bader charge is not an oxidation state: in a salt it's usually smaller, and in an alloy it also counts how the atoms share the space.", "Our own script averages the atoms' charges, and gives any maximum of the density on a bond between two like atoms of a non-metal or metalloid to those atoms.", "The values leave out spin–orbit coupling.", "The remaining notes are on the crystal's structure and ground state.", "In our tests on compounds of Rh, Ir, Pd, Pt or Au with oxygen or a halogen, the gap in r²SCAN was typically 30 to 50% narrower than HSE06's, which may itself be too wide."], "values": {"mean_charges_e": {"Sr": 1.61, "Hg": 0.84, "Pt": 1.47, "O": -1.19}, "mean_basin_volumes_Å3": {"Sr": 16.2, "Hg": 20.1, "Pt": 11.8, "O": 13.1}}, "structure": {"cell": {"a": 9.581, "c": 12.023}, "sites": [["Sr", "18e", 0.3621, 0, 0.25], ["Hg", "6a", 0, 0, 0.25], ["Pt", "6b", 0, 0, 0], ["O", "36f", 0.0217, 0.1799, 0.3984]], "relaxed_in": "r²SCAN", "starting_structure": "a guess, made by putting other elements into another crystal's structure, and relaxing or resizing it with learned potentials"}, "ground_state": {"method": "r²SCAN", "program": "our DFT code", "energy_above_hull_meV_per_atom": 0, "magnetic_order": "none"}, "run_times": {"this_property": ["Our DFT code, r²SCAN single point with Bader charges (22 atoms, 128 k-points): 35 s on 4 vCPUs (Intel Xeon)."]}}